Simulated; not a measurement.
{"material": "P4₂/mcm AgTaF₆(110) on Pm-3m PbTiO₃(110)", "family": "junctions of semiconductors and insulators", "design": {"substrate": "PbTiO3 Pm-3m", "film": "AgTaF6", "fit": 1}, "method": "One abrupt interface between two stoichiometric slabs in vacuum, at 0 K, with the film strained to the substrate. Indices are on the axes of each space group's standard setting. Each crystal was relaxed beforehand in r²SCAN+rVV10 in VASP. The learned potential PET-MAD ranked its faces and endings, and with D3 chose the arrangement, and but for magnetic metals and some other magnets set the film's thinning and inner displacements and each slab's far face, which DFT holds as they are. r²SCAN+rVV10 in our DFT code (PAW, 480 eV, dipole correction) relaxed up to 6 Å on each side of the interface, and the same atoms of each slab alone, for up to three pairs of endings. The values are those of the pair with the highest work of separation less the cost of its two cuts, which is the potential's less what the bare slabs gain in DFT. Band edges are those of the unstrained bulk crystals in HSE06, plus any spin–orbit shift from r²SCAN in VASP, lined up by the atoms' potentials in each slab's middle, and followed to the interface along any field there.", "check_against_measurements": {"summary": "The valence offsets were compared with published measurements on 103 pairs, whatever face was measured, and the conduction offsets on 40, many of them derived from measured gaps. They were 0.91 and 0.93 eV off (root mean square). Half of the valence offsets were within 0.38 eV, but 19 missed by over 1 eV, and the worst by 3.9 eV. Sorted afterwards, those with a face that is said to be made neutral by a partly filled plane, or with a warning of a field, did no better than predicting no change, and those with a gap of over 6 eV were about 1.2 eV off. The work and the dipole are unchecked. About a fifth of the library was added after this comparison: most of its magnets, ordered alloys and semimetals, every crystal of over 24 atoms, and those with Pr, Nd or a noble gas.", "properties": {"valence offset": {"bar": "missed, with a mean error in a change of 0.92 eV, against a bar of 0.35 and 1.76 for predicting no change", "least_change_taken_as_resolved": "0.95 eV"}, "conduction offset": {"bar": "missed, with a mean error in a change of 0.70 eV, against a bar of 0.35 and 1.42 for predicting no change", "least_change_taken_as_resolved": "0.95 eV"}}}, "warnings": ["Nothing tests how far the two crystals would react in time, or whether this interface could be grown. Other faces, endings or oxygen contents can give very different values."], "caution": "Some of these results are doubtful; see the notes after them.", "substrate": {"formula": "PbTiO3", "space_group": "Pm-3m", "lattice_lengths_A": [3.93, 3.93, 3.93], "face": "(110)", "cells_in_the_ending": 1, "outer_planes_before_relaxing": "O, PbTiO at 1.4 Å, O₂ at 2.8 Å (the cut goes through a plane of O₂, and leaves it partly filled, with O)", "on_the_relaxed_bare_face": "each element's outermost atom lies at a depth of 0.0 Å for Pb, 0.9 Å for O and 1.7 Å for Ti", "hse06_gap_eV": 2.71, "r2scan_rvv10_gap_without_spin_orbit_coupling_eV": 1.91, "spin_orbit_coupling_included": true, "bare_ionisation_energy_eV": 5.91, "bare_electron_affinity_eV": 3.2}, "film": {"formula": "AgTaF6", "space_group": "P4_2/mcm", "lattice_lengths_A": [4.951, 4.951, 9.277], "face": "(110)", "cells_in_the_ending": 1, "outer_planes_before_relaxing": "F, F₂ at 0.6 Å, Ag₂Ta₂F₆ at 1.9 Å (the cut goes through a plane of F₃, and leaves it partly filled, with F)", "on_the_relaxed_bare_face": "each element's outermost atom lies at a depth of 0.0 Å for F, 1.8 Å for Ta and 2.1 Å for Ag", "note": "The lattice lengths are the unstrained crystal's, and the bare levels the strained film's.", "hse06_gap_eV": 5.2, "r2scan_rvv10_gap_without_spin_orbit_coupling_eV": 3.81, "spin_orbit_coupling_included": true, "bare_ionisation_energy_eV": 8.65, "bare_electron_affinity_eV": 3.45}, "fit": "1 cell of AgTaF₆(110) on 3 of PbTiO₃(110), with [1-10] along [1-11], in 65.5 Å² and 201 atoms; the film is strained by +3.8% and −2.8% in the plane and +0.1% along its normal", "values": {"valence_offset_eV": -0.84, "conduction_offset_eV": 1.65, "work_of_separation_J_per_m2": 0.99, "shortest_distance_across_A": 1.86, "interface_dipole_eV": 1.9, "alignment": "straddling (type I), with the lower conduction edge in PbTiO₃ and the higher valence edge in PbTiO₃"}, "standard_errors": {}, "definitions": {"valence_offset_eV": "The film's valence edge less the substrate's.", "conduction_offset_eV": "The film's conduction edge less the substrate's.", "work_of_separation_J_per_m2": "The energy to part the interface into two relaxed slabs, with the film still strained.", "shortest_distance_across_A": "The shortest distance between an atom of the substrate and one of the film.", "interface_dipole_eV": "How far joining raises the film's levels against the substrate's, from where a common vacuum level puts them."}, "search": ["the learned potential PET-MAD, with D3's dispersion, relaxed 32 placings, and has a work of separation of 0.97 J/m² for this one", "PbTiO₃ ends, before relaxing and in one cell of its face, in O, PbTiO at 1.4 Å, O₂ at 2.8 Å (the cut goes through a plane of O₂, and leaves it partly filled, with O)", "AgTaF₆ ends, before relaxing and in one cell of its face, in F, F₂ at 0.6 Å, Ag₂Ta₂F₆ at 1.9 Å (the cut goes through a plane of F₃, and leaves it partly filled, with F)"], "other_endings": [], "bonding": "shortest distance across 1.86 Å (Ta–O, the film's atom first); contacts within 1.17 times their covalent radii and 0.7 Å of both atoms' shortest: Ta–O 1.5 per nm² at 1.86 Å, F–Ti 3.1 per nm² at 1.99–2.20 Å, Ag–O 1.5 per nm² at 2.21 Å", "structure": {"cell_A": [[3.93, 5.557, 0.0], [-7.859, 5.557, 0.0], [0.0, 0.0, 56.0]], "symbols": "O Pb Ti O O O Pb Ti O O O Pb Ti O O O Pb Ti O O O Pb Ti O O O Pb Ti O O O Pb Ti O O O Pb Ti O O O Pb Ti O O O Pb Ti O O O Pb Ti O O O Pb Ti O O O Pb Ti O O O Pb Ti O O O Pb Ti O O O Pb Ti O O O Pb Ti O O O Pb Ti O O O Pb Ti O O O Pb Ti O O O Pb Ti O O F F F Ag Ag Ta Ta F F F F F F F F F F F F Ag Ag Ta Ta F F F F F F F F F F F F Ag Ag Ta Ta F F F F F F F F F F F F Ag Ag Ta Ta F F F F F F F F F F F F Ag Ag Ta Ta F F F F F F F F F F F F Ag Ag Ta Ta F F F F F F F F F", "substrate_atoms": 105, "positions_from_the_learned_potential_A": [[-1.95, 9.39, 7.52], [-3.91, 4.95, 7.97], [-1.95, 8.39, 9.15], [-3.92, 8.41, 8.97], [-1.96, 6.78, 10.13], [-1.97, 9.64, 10.42], [-3.88, 8.59, 11.84], [-1.88, 5.71, 11.63], [-3.94, 5.51, 11.76], [-5.89, 4.17, 13.08], [-1.96, 6.95, 13.08], [-3.93, 5.56, 14.47], [-1.96, 8.34, 14.47], [-3.93, 8.34, 14.47], [-1.96, 6.95, 15.86], [-1.96, 9.73, 15.86], [-3.93, 8.34, 17.25], [-1.96, 5.56, 17.25], [-3.93, 5.56, 17.25], [-1.96, 9.73, 18.64], [-1.96, 6.95, 18.64], [-3.93, 5.56, 20.03], [-1.96, 8.34, 20.03], [-3.93, 8.34, 20.03], [-2.01, 6.91, 21.43], [-1.98, 9.68, 21.43], [-3.84, 8.52, 22.77], [-1.9, 5.64, 22.82], [-3.94, 5.43, 22.88], [-2.0, 9.55, 24.17], [-1.98, 6.77, 24.31], [-3.78, 5.78, 25.65], [-1.8, 8.38, 25.57], [-4.01, 8.15, 25.58], [-1.9, 9.67, 27.02], [1.98, 3.83, 7.52], [-3.91, 10.51, 7.97], [1.98, 2.84, 9.15], [0.01, 2.86, 8.97], [-5.89, 6.78, 10.13], [1.96, 4.08, 10.42], [0.04, 3.03, 11.84], [-5.81, 5.71, 11.63], [-3.94, 11.07, 11.76], [1.96, 4.17, 13.08], [-5.89, 6.95, 13.08], [0.0, 0.0, 14.47], [-5.89, 8.34, 14.47], [0.0, 2.78, 14.47], [-5.89, 6.95, 15.86], [1.96, 4.17, 15.86], [0.0, 2.78, 17.25], [-5.89, 5.56, 17.25], [0.0, 0.0, 17.25], [1.96, 4.17, 18.64], [-5.89, 6.95, 18.64], [0.0, 0.0, 20.03], [-5.89, 8.34, 20.03], [0.0, 2.78, 20.03], [-5.89, 6.9, 21.46], [1.97, 4.13, 21.37], [0.01, 2.94, 22.76], [-5.84, 5.63, 22.84], [-3.94, 11.0, 22.84], [1.91, 4.03, 24.06], [-5.93, 6.68, 24.4], [-0.02, 0.13, 25.46], [2.0, 2.92, 25.48], [-0.02, 2.52, 25.49], [1.76, 4.04, 26.86], [-1.95, 3.83, 7.52], [0.02, 4.95, 7.97], [-1.95, 2.84, 9.15], [-3.92, 2.86, 8.97], [1.97, 6.78, 10.13], [-1.97, 4.08, 10.42], [-3.88, 3.03, 11.84], [2.05, 5.71, 11.63], [-0.01, 5.51, 11.76], [-1.96, 4.17, 13.08], [1.96, 6.95, 13.08], [0.0, 5.56, 14.47], [-1.96, 2.78, 14.47], [-0.0, 8.34, 14.47], [-1.96, 1.39, 15.86], [-1.96, 4.17, 15.86], [-0.0, 8.34, 17.25], [1.96, 5.56, 17.25], [0.0, 5.56, 17.25], [-1.96, 4.17, 18.64], [1.96, 6.95, 18.64], [0.0, 5.56, 20.03], [-1.96, 2.78, 20.03], [-0.0, 8.34, 20.03], [1.97, 6.92, 21.42], [-2.02, 4.14, 21.39], [-3.84, 2.95, 22.8], [1.96, 5.65, 22.82], [-0.02, 5.46, 22.71], [-1.93, 4.0, 24.05], [1.92, 6.74, 24.28], [0.06, 5.53, 26.06], [-1.89, 2.96, 25.58], [0.03, 8.27, 25.58], [-1.8, 4.28, 26.74], [-0.46, 4.5, 48.48], [-5.48, 8.05, 47.94], [-3.28, 6.48, 47.93], [-0.35, 0.27, 46.41], [-4.49, 3.2, 46.43], [-0.45, 4.5, 46.62], [-4.38, 7.28, 46.64], [-5.5, 5.7, 46.58], [-3.25, 8.85, 46.59], [-2.33, 4.15, 46.58], [1.44, 4.85, 46.61], [-0.74, 6.4, 46.6], [-0.15, 2.61, 46.59], [-3.3, 6.5, 45.24], [-5.46, 8.06, 45.25], [-2.4, 1.7, 44.85], [-0.43, 4.51, 44.7], [-7.43, 5.27, 44.29], [-5.24, 3.71, 44.29], [1.62, 3.04, 43.05], [-2.5, 5.96, 43.05], [-2.4, 1.72, 42.94], [-6.33, 4.5, 42.93], [-3.51, 8.5, 42.95], [-5.23, 6.06, 42.97], [-0.35, 6.97, 42.95], [-0.52, 2.03, 42.96], [-2.74, 3.6, 42.97], [1.87, 5.4, 42.94], [-5.23, 3.73, 41.6], [-7.43, 5.28, 41.6], [-0.44, 4.5, 41.35], [-2.39, 1.73, 41.04], [-5.47, 8.05, 40.8], [-3.27, 6.5, 40.79], [-0.4, 0.3, 39.44], [-4.41, 3.15, 39.44], [-0.43, 4.5, 39.44], [-4.37, 7.28, 39.44], [-5.5, 5.74, 39.44], [-3.23, 8.82, 39.45], [-2.32, 4.21, 39.44], [1.45, 4.8, 39.45], [-0.75, 6.38, 39.45], [-0.12, 2.63, 39.44], [-3.27, 6.51, 38.09], [-5.46, 8.06, 38.09], [-2.4, 1.72, 37.85], [-0.43, 4.51, 37.53], [-7.43, 5.27, 37.29], [-5.23, 3.72, 37.29], [1.57, 3.08, 35.94], [-2.44, 5.93, 35.94], [-2.4, 1.72, 35.94], [-6.33, 4.5, 35.94], [-3.53, 8.52, 35.94], [-5.2, 6.04, 35.94], [-0.36, 6.98, 35.93], [-0.51, 2.02, 35.94], [-2.72, 3.6, 35.94], [1.85, 5.41, 35.94], [-5.23, 3.73, 34.59], [-7.43, 5.28, 34.59], [-0.44, 4.5, 34.34], [-2.39, 1.73, 34.03], [-5.47, 8.05, 33.79], [-3.27, 6.5, 33.79], [-0.32, 0.25, 32.35], [-4.61, 3.26, 32.31], [-0.5, 4.56, 32.46], [-4.37, 7.28, 32.44], [-5.41, 5.68, 32.47], [-3.3, 8.87, 32.41], [-2.37, 4.21, 32.44], [1.39, 4.84, 32.36], [-0.84, 6.43, 32.59], [-0.2, 2.68, 32.3], [-3.24, 6.55, 31.08], [-5.5, 7.99, 31.07], [1.12, 7.33, 31.0], [-0.6, 4.76, 30.55], [-6.94, 5.61, 30.3], [-1.37, 9.05, 29.91], [1.71, 2.96, 28.8], [-2.27, 5.62, 28.98], [-2.27, 1.61, 29.23], [-6.23, 4.67, 28.75], [-3.76, 9.02, 28.85], [-4.67, 5.85, 28.75], [0.04, 6.38, 28.54], [-0.56, 2.34, 29.46], [-3.03, 3.31, 28.91], [2.26, 5.41, 29.56], [-2.04, 6.99, 26.97], [-7.12, 6.21, 27.87], [-1.86, 1.52, 27.26]], "relaxed_positions_A": [[-1.95, 9.39, 7.52], [-3.91, 4.95, 7.97], [-1.95, 8.39, 9.15], [-3.92, 8.41, 8.97], [-1.96, 6.78, 10.13], [-1.97, 9.64, 10.42], [-3.88, 8.59, 11.84], [-1.88, 5.71, 11.63], [-3.94, 5.51, 11.76], [-5.89, 4.17, 13.08], [-1.96, 6.95, 13.08], [-3.93, 5.56, 14.47], [-1.96, 8.34, 14.47], [-3.93, 8.34, 14.47], [-1.96, 6.95, 15.86], [-1.96, 9.73, 15.86], [-3.93, 8.34, 17.25], [-1.96, 5.56, 17.25], [-3.93, 5.56, 17.25], [-1.96, 9.73, 18.64], [-1.96, 6.95, 18.64], [-3.93, 5.56, 20.03], [-1.96, 8.34, 20.03], [-3.93, 8.34, 20.03], [-2.0, 6.91, 21.44], [-1.98, 9.68, 21.43], [-3.86, 8.51, 22.78], [-1.91, 5.63, 22.82], [-3.94, 5.44, 22.88], [-2.0, 9.54, 24.16], [-1.99, 6.76, 24.32], [-3.78, 5.76, 25.66], [-1.83, 8.38, 25.56], [-4.0, 8.17, 25.57], [-1.92, 9.66, 27.01], [1.98, 3.83, 7.52], [-3.91, 10.51, 7.97], [1.98, 2.84, 9.15], [0.01, 2.86, 8.97], [-5.89, 6.78, 10.13], [1.96, 4.08, 10.42], [0.04, 3.03, 11.84], [-5.81, 5.71, 11.63], [-3.94, 11.07, 11.76], [1.96, 4.17, 13.08], [-5.89, 6.95, 13.08], [0.0, 0.0, 14.47], [-5.89, 8.34, 14.47], [0.0, 2.78, 14.47], [-5.89, 6.95, 15.86], [1.96, 4.17, 15.86], [0.0, 2.78, 17.25], [-5.89, 5.56, 17.25], [0.0, 0.0, 17.25], [1.96, 4.17, 18.64], [-5.89, 6.95, 18.64], [0.0, 0.0, 20.03], [-5.89, 8.34, 20.03], [0.0, 2.78, 20.03], [-5.89, 6.91, 21.47], [1.97, 4.14, 21.37], [0.0, 2.92, 22.77], [-5.84, 5.62, 22.84], [-3.94, 11.01, 22.85], [1.92, 4.02, 24.06], [-5.92, 6.68, 24.41], [-0.03, 0.13, 25.47], [2.0, 2.92, 25.48], [-0.02, 2.54, 25.47], [1.76, 4.06, 26.83], [-1.95, 3.83, 7.52], [0.02, 4.95, 7.97], [-1.95, 2.84, 9.15], [-3.92, 2.86, 8.97], [1.97, 6.78, 10.13], [-1.97, 4.08, 10.42], [-3.88, 3.03, 11.84], [2.05, 5.71, 11.63], [-0.01, 5.51, 11.76], [-1.96, 4.17, 13.08], [1.96, 6.95, 13.08], [0.0, 5.56, 14.47], [-1.96, 2.78, 14.47], [0.0, 8.34, 14.47], [-1.96, 1.39, 15.86], [-1.96, 4.17, 15.86], [0.0, 8.34, 17.25], [1.96, 5.56, 17.25], [0.0, 5.56, 17.25], [-1.96, 4.17, 18.64], [1.96, 6.95, 18.64], [0.0, 5.56, 20.03], [-1.96, 2.78, 20.03], [0.0, 8.34, 20.03], [1.97, 6.93, 21.43], [-2.01, 4.15, 21.39], [-3.86, 2.94, 22.8], [1.96, 5.65, 22.82], [-0.02, 5.46, 22.73], [-1.94, 4.0, 24.04], [1.93, 6.73, 24.29], [0.04, 5.52, 25.98], [-1.91, 2.95, 25.57], [0.01, 8.26, 25.57], [-1.81, 4.28, 26.73], [-0.45, 4.49, 48.45], [-5.46, 8.04, 47.9], [-3.27, 6.47, 47.89], [-0.34, 0.26, 46.38], [-4.48, 3.19, 46.4], [-0.43, 4.5, 46.58], [-4.36, 7.27, 46.6], [-5.49, 5.69, 46.55], [-3.24, 8.84, 46.56], [-2.32, 4.14, 46.55], [1.46, 4.85, 46.57], [-0.73, 6.4, 46.57], [-0.13, 2.6, 46.55], [-3.28, 6.5, 45.2], [-5.45, 8.05, 45.21], [-2.38, 1.69, 44.82], [-0.42, 4.5, 44.67], [-7.42, 5.26, 44.26], [-5.23, 3.7, 44.25], [1.63, 3.04, 43.02], [-2.49, 5.95, 43.01], [-2.39, 1.71, 42.91], [-6.32, 4.49, 42.9], [-3.49, 8.49, 42.92], [-5.22, 6.05, 42.94], [-0.34, 6.96, 42.91], [-0.5, 2.02, 42.93], [-2.73, 3.59, 42.94], [1.88, 5.39, 42.91], [-5.22, 3.72, 41.56], [-7.42, 5.27, 41.56], [-0.42, 4.49, 41.32], [-2.38, 1.72, 41.0], [-5.45, 8.04, 40.76], [-3.26, 6.49, 40.76], [-0.38, 0.3, 39.41], [-4.39, 3.14, 39.41], [-0.42, 4.5, 39.41], [-4.35, 7.27, 39.41], [-5.49, 5.73, 39.41], [-3.22, 8.81, 39.41], [-2.31, 4.2, 39.41], [1.46, 4.79, 39.41], [-0.74, 6.37, 39.42], [-0.11, 2.62, 39.41], [-3.25, 6.5, 38.06], [-5.45, 8.05, 38.06], [-2.39, 1.71, 37.81], [-0.42, 4.5, 37.5], [-7.42, 5.26, 37.26], [-5.22, 3.72, 37.26], [1.58, 3.08, 35.91], [-2.43, 5.92, 35.9], [-2.39, 1.72, 35.9], [-6.32, 4.49, 35.9], [-3.52, 8.51, 35.9], [-5.18, 6.03, 35.91], [-0.34, 6.98, 35.9], [-0.5, 2.01, 35.91], [-2.71, 3.59, 35.91], [1.86, 5.4, 35.9], [-5.22, 3.72, 34.55], [-7.42, 5.27, 34.56], [-0.42, 4.49, 34.31], [-2.38, 1.72, 34.0], [-5.45, 8.04, 33.75], [-3.26, 6.49, 33.75], [-0.31, 0.24, 32.32], [-4.57, 3.24, 32.27], [-0.48, 4.56, 32.43], [-4.35, 7.27, 32.4], [-5.38, 5.67, 32.44], [-3.29, 8.87, 32.4], [-2.35, 4.2, 32.41], [1.41, 4.83, 32.36], [-0.83, 6.42, 32.59], [-0.18, 2.67, 32.29], [-3.21, 6.56, 31.05], [-5.48, 7.98, 31.04], [1.09, 7.32, 30.98], [-0.56, 4.76, 30.52], [-6.94, 5.59, 30.31], [-1.4, 9.02, 29.92], [1.66, 2.99, 28.77], [-2.27, 5.6, 28.92], [-2.29, 1.59, 29.2], [-6.25, 4.66, 28.75], [-3.79, 9.03, 28.84], [-4.69, 5.83, 28.77], [0.03, 6.36, 28.5], [-0.58, 2.33, 29.46], [-3.04, 3.3, 28.91], [2.25, 5.4, 29.57], [-2.05, 6.99, 26.97], [-7.14, 6.19, 27.88], [-1.86, 1.52, 27.24]], "largest_force_eV_per_A": 0.02}, "notes_on_the_results": {"warnings": ["PbTiO₃'s bare levels, and so the dipole, are those of its partly filled plane, and may be far from a real surface's. So may the line-up, where the crystals hardly bond.", "AgTaF₆'s bare levels, and so the dipole, are those of its partly filled plane, and may be far from a real surface's. So may the line-up, where the crystals hardly bond.", "The joined cell has rearranged, moving an atom of F in AgTaF₆ by 2.5 Å, and another search could end elsewhere.", "The crystals have begun to react or mix, and the values include that. These atoms have lost at least half of their shortest bonds to their own crystal, and are bonded to the other: 1 F of AgTaF₆ (from Ta to Ti).", "Alone, the slab of PbTiO₃ has rearranged, moving an atom of Pb by 2.2 Å. Its bare levels are that slab's, and the work is measured against it."]}, "run_times": ["structure search with the learned potential PET-MAD and D3 (201 atoms): 902 s on 16 vCPUs (AMD EPYC).", "r²SCAN+rVV10 potentials and edges of a bulk crystal in our DFT code, 2 runs (5 to 16 atoms): 7 s each on 16 vCPUs (AMD EPYC).", "HSE06 band edges of a bulk crystal in our DFT code, 2 runs (5 to 16 atoms): 5 to 9 s each on 16 vCPUs (AMD EPYC).", "r²SCAN+rVV10 relaxation of a slab in our DFT code, 3 runs (96 to 201 atoms): 149 to 944 s each on 16 vCPUs (AMD EPYC, Intel Xeon).", "r²SCAN+rVV10 single point of a slab in our DFT code, 3 runs (96 to 201 atoms): 100 to 228 s each on 16 vCPUs (AMD EPYC, Intel Xeon)."]}